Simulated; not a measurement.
{"subject": "Diffusion of Cu along the Σ11 (113)[1-10] symmetric tilt boundary of Ir (fcc)", "series": ["Solutes and the host's own atoms diffusing along the Σ11 (113)[1-10] symmetric tilt boundary of Ir (fcc), in which the moving element changes", "Diffusion of Cu along grain boundaries of Ir (fcc), in which the boundary changes", "Diffusion of Cu along the Σ11 (113)[1-10] symmetric tilt boundary of metals, in which the host changes"], "method": "Plane-wave PAW r²SCAN, at a cutoff of 570 eV, with no spin–orbit coupling, zero-point energy, tunnelling or entropy. The periodic cell has 154 sites and one defect, 9.0 Å from its images. Its size is fixed, as are the atoms at its second boundary, 12.9 Å away. The perfect crystal's cell has 108 sites, and meshes that are about as dense. A learned potential proposed the defect's forms and the hops between them, some of several atoms at once, within about 4.5 Å of the boundary. An optimiser of ours then relaxed on r²SCAN's forces the forms that might be lowest, and the forms and saddles of the lowest routes, aiming at 0.03 eV/Å, on 4 k-points and with a Gaussian smearing of 0.25 eV. Those runs had no spin. It passed by those of the host's hops that the potential, corrected by the case's DFT results, put about 0.3 eV or more under their route's top. Hops in which atoms pass from site to site in a ring round the cell were left out. Each relaxed hop was traced from end to end, in steps that move no atom by more than about 1 Å, so a short one may have no points but its ends and its top. No frequencies were calculated. Each energy is a single point on 28 k-points, with a search for lower electronic states, extrapolated from a smearing of 0.15 eV. There the program solves a few k-points and interpolates to the rest, and the search's trials take a coarser mesh. The other methods are such single points on r²SCAN's deciding structures, on 28 k-points, scaled to their own volume of Ir: PBEsol (360 eV, lengths × 0.9959) and RPBE (360 eV, lengths × 1.011). Lengths, charges and moments are r²SCAN's. A route is a chain of hops that carries Cu on without end, at least partly along the named direction, and its migration barrier is its highest point over that defect's lowest form. A guest and its vacancy or extra atom travel together, within about half the cell's width, so routes on which they part are left out. Each activation energy counts from the lowest state in its own cell, so where the boundary binds the mover it can have a higher one than the crystal and still carry more. An activation energy adds the cost of forming that defect from the lowest state of Cu in the same cell, with the host's atoms taken from or given to the perfect crystal.", "known_errors": "In random cases without a gap, a second search, twice as hard and on another potential, changed the easiest direction's value by 0.03 eV on average (2% of the mean value), and by over 0.1 eV in 4 of 32, and the other direction's by 0.02 eV on average (1% of the mean value), and by over 0.1 eV in 3 of 32. In tests, mostly of metals' grain boundaries, a new search in a cell of about twice the area changed the easiest direction's value by 0.15 eV on average (8% of the mean value), and by over 0.1 eV in 7 of 12, and the other direction's by 0.13 eV on average (6% of the mean value), and by over 0.1 eV in 3 of 11. One ordered boundary or interface at 0 K isn't a real one, which is more disordered and has many routes.", "lab_check": "This sort missed its lab check, of activation energies in metals. Differences between guests in one metal were off by 0.41 eV, or 148% of their measured size. Differences between metals' self-diffusion were off by 0.50 eV, or 54% of their measured size. Most guests' measurements are of the triple product, which includes segregation, and were compared with the route's top over the guest in the perfect crystal. The median of three of our higher-energy boundaries stood for a polycrystal. Each was taken in its easiest direction, though a real polycrystal needs the harder ones too.", "clean_boundary": {"method": "r²SCAN", "crystal": "fcc", "sigma": 11, "disorientation_deg": 50.48, "energy_J_m2": 0.605, "excess_volume_A": 0.13, "work_of_separation_J_m2": 5.66, "roomiest_hole_radius_A": 2.08, "roomiest_hole_radius_in_the_bulk_A": 1.92, "repeat_in_coincidence_cells": 1, "found_by": "A search of 2,755 trials on interatomic potentials, ranked by the learned PET-MAD, varied the grains' slide, the boundary's number of atoms and its repeat, at the crystal's composition. r²SCAN relaxed the lowest candidates, and this is the lowest of those that ended soundly, or the simplest that ties with it."}, "in_the_perfect_crystal": [{"defect": "Cu on a site", "searched": {"PET-MAD": {"starts": 5, "forms": 1}, "r²SCAN": {"forms": 1}}, "forms": [{"form": "A", "Cu": {"neighbours_A": {"Ir": [2.71, 2.71, 2.71, 2.71, 2.71, 2.71, 2.72, 2.72, 2.72, 2.72, 2.72, 2.72]}, "next_atom_beyond_those_A": 3.83, "Voronoi_volume_A3": 14.2, "from_the_nearest_Ir_site_A": 0.0, "Bader_charge_e": 0.39}, "over_the_lowest_form_eV": {"r²SCAN": 0.0}}], "lowest_form_over_the_lowest_state_of_Cu_here_eV": {"r²SCAN": 0.0, "PBEsol": 0.0, "RPBE": 0.0}}, {"defect": "Cu in place of Ir, with one Ir vacancy", "searched": {"PET-MAD": {"starts": 20, "forms": 4, "paths": 6}, "r²SCAN": {"forms": 3, "paths": 2}}, "forms": [{"form": "A", "Cu": {"neighbours_A": {"Ir": [2.71, 2.71, 2.71, 2.71, 2.71, 2.72, 2.72, 2.72, 2.72, 2.72, 2.73, 2.73]}, "next_atom_beyond_those_A": 3.83, "Voronoi_volume_A3": 14.2, "from_the_nearest_Ir_site_A": 0.01, "Bader_charge_e": 0.39}, "emptiest_Ir_site_before_it_was_emptied": {"neighbours_A": {"Ir": [2.72, 2.72, 2.72, 2.72, 2.72, 2.72, 2.72, 2.72, 2.72, 2.72, 2.72, 2.72]}, "next_atom_beyond_those_A": 3.84, "Voronoi_volume_A3": 14.2}, "nearest_atom_to_that_site_now_A": 2.67, "Cu_to_that_A": 4.7, "over_the_lowest_form_eV": {"r²SCAN": 0.0}}, {"form": "B", "Cu": {"neighbours_A": {"Ir": [2.67, 2.67, 2.67, 2.67, 2.69, 2.69, 2.75, 2.75, 2.75, 2.75, 2.8]}, "next_atom_beyond_those_A": 3.74, "Voronoi_volume_A3": 15.4, "from_the_nearest_Ir_site_A": 0.09, "Bader_charge_e": 0.38}, "emptiest_Ir_site_before_it_was_emptied": {"neighbours_A": {"Ir": [2.72, 2.72, 2.72, 2.72, 2.72, 2.72, 2.72, 2.72, 2.72, 2.72, 2.72, 2.72]}, "next_atom_beyond_those_A": 3.84, "Voronoi_volume_A3": 14.2}, "nearest_atom_to_that_site_now_A": 2.63, "Cu_to_that_A": 2.63, "over_the_lowest_form_eV": {"r²SCAN": 0.06}}], "lowest_form_over_the_lowest_state_of_Cu_here_eV": {"r²SCAN": 1.66, "PBEsol": 1.9, "RPBE": 1.57}, "main_hops": [{"hop": 1, "between_forms": ["B", "B"], "atoms_that_move_A": [["Cu", 2.54]], "Cu_at_the_top": {"neighbours_A": {"Ir": [2.43, 2.43, 2.43, 2.43]}, "next_atom_beyond_those_A": 2.98, "Voronoi_volume_A3": 17.5, "Bader_charge_e": 0.39}, "top_over_its_two_ends_eV": {"r²SCAN": [0.8, 0.8]}, "top_over_the_lowest_form_eV": {"r²SCAN": 0.86}}, {"hop": 2, "between_forms": ["B", "B"], "atoms_that_move_A": [["Ir", 2.68]], "Ir_at_the_top": {"neighbours_A": {"Cu": [2.42], "Ir": [2.45, 2.5, 2.55, 2.78, 2.78, 3.09, 3.09]}, "next_atom_beyond_those_A": 3.49, "Voronoi_volume_A3": 17.7, "Bader_charge_e": 0.03}, "top_over_its_two_ends_eV": {"r²SCAN": [2.3, 2.3]}, "top_over_the_lowest_form_eV": {"r²SCAN": 2.36}}], "lowest_route_in_any_direction": {"hops_in_a_repeat": 4, "repeat_A": 2.72, "highest_hop": 2, "migration_barrier_eV": {"r²SCAN": 2.36, "PBEsol": 2.46, "RPBE": 2.24}}}, {"defect": "Cu as an interstitial, or on a site beside an interstitial Ir atom", "not_calculated": "The learned potential put this defect's forms, and any routes that it found, over 1 eV above another's."}], "at_the_boundary": [{"defect": "Cu on a site", "searched": {"PET-MAD": {"starts": 20, "forms": 4}, "r²SCAN": {"forms": 3}}, "forms": [{"form": "A", "Cu": {"height_A": 1.28, "neighbours_A": {"Ir": [2.55, 2.67, 2.67, 2.68, 2.68, 2.69, 2.72, 2.72, 2.76, 2.76, 2.8]}, "next_atom_beyond_those_A": 3.73, "Voronoi_volume_A3": 14.5, "from_the_nearest_Ir_site_A": 0.01, "Bader_charge_e": 0.38}, "over_the_lowest_form_eV": {"r²SCAN": 0.0}}, {"form": "B", "Cu": {"height_A": 0.0, "neighbours_A": {"Ir": [2.73, 2.73, 2.73, 2.73, 2.73, 2.74, 2.76, 2.77, 2.78, 2.78, 2.78, 2.79]}, "next_atom_beyond_those_A": 3.86, "Voronoi_volume_A3": 15.0, "from_the_nearest_Ir_site_A": 0.03, "Bader_charge_e": 0.39}, "over_the_lowest_form_eV": {"r²SCAN": 0.1}}], "lowest_form_over_the_lowest_state_of_Cu_here_eV": {"r²SCAN": 0.0, "PBEsol": 0.0, "RPBE": 0.0}}, {"defect": "Cu in place of Ir, with one Ir vacancy", "searched": {"PET-MAD": {"starts": 103, "forms": 80, "paths": 263}, "r²SCAN": {"forms": 13, "paths": 9, "further_tops_looked_at": 3}}, "forms": [{"form": "A", "Cu": {"height_A": 1.09, "neighbours_A": {"Ir": [2.69, 2.69, 2.7, 2.7, 2.7, 2.71, 2.71, 2.76, 2.83, 2.83]}, "next_atom_beyond_those_A": 3.59, "Voronoi_volume_A3": 17.0, "from_the_nearest_Ir_site_A": 0.2, "Bader_charge_e": 0.41}, "emptiest_Ir_site_before_it_was_emptied": {"height_A": 1.29, "neighbours_A": {"Ir": [2.58, 2.67, 2.67, 2.67, 2.67, 2.68, 2.72, 2.72, 2.76, 2.76, 2.8]}, "next_atom_beyond_those_A": 3.75, "Voronoi_volume_A3": 14.6}, "nearest_atom_to_that_site_now_A": 2.39, "Cu_to_that_A": 2.39, "over_the_lowest_form_eV": {"r²SCAN": 0.0}}, {"form": "B", "Cu": {"height_A": 1.3, "neighbours_A": {"Ir": [2.54, 2.62, 2.63, 2.66, 2.69, 2.69, 2.73, 2.77, 2.79, 2.8]}, "next_atom_beyond_those_A": 3.62, "Voronoi_volume_A3": 15.8, "from_the_nearest_Ir_site_A": 0.08, "Bader_charge_e": 0.37}, "emptiest_Ir_site_before_it_was_emptied": {"height_A": 1.29, "neighbours_A": {"Ir": [2.58, 2.67, 2.67, 2.67, 2.67, 2.68, 2.72, 2.72, 2.76, 2.76, 2.8]}, "next_atom_beyond_those_A": 3.75, "Voronoi_volume_A3": 14.6}, "nearest_atom_to_that_site_now_A": 2.48, "Cu_to_that_A": 2.64, "over_the_lowest_form_eV": {"r²SCAN": 0.01}}, {"form": "C", "Cu": {"height_A": 0.02, "neighbours_A": {"Ir": [2.72, 2.73, 2.73, 2.73, 2.74, 2.75, 2.76, 2.78, 2.78, 2.79, 2.79, 2.79]}, "next_atom_beyond_those_A": 3.85, "Voronoi_volume_A3": 15.1, "from_the_nearest_Ir_site_A": 0.04, "Bader_charge_e": 0.39}, "emptiest_Ir_site_before_it_was_emptied": {"height_A": 3.56, "neighbours_A": {"Ir": [2.67, 2.67, 2.7, 2.71, 2.71, 2.72, 2.72, 2.72, 2.72, 2.74, 2.74, 2.74]}, "next_atom_beyond_those_A": 3.83, "Voronoi_volume_A3": 14.1}, "nearest_atom_to_that_site_now_A": 2.59, "Cu_to_that_A": 4.75, "over_the_lowest_form_eV": {"r²SCAN": 0.11}}, {"form": "D", "Cu": {"height_A": 1.27, "neighbours_A": {"Ir": [2.54, 2.66, 2.67, 2.68, 2.68, 2.69, 2.71, 2.73, 2.75, 2.75, 2.79]}, "next_atom_beyond_those_A": 3.72, "Voronoi_volume_A3": 14.4, "from_the_nearest_Ir_site_A": 0.02, "Bader_charge_e": 0.37}, "emptiest_Ir_site_before_it_was_emptied": {"height_A": 1.29, "neighbours_A": {"Ir": [2.58, 2.67, 2.67, 2.67, 2.67, 2.68, 2.72, 2.72, 2.76, 2.76, 2.8]}, "next_atom_beyond_those_A": 3.75, "Voronoi_volume_A3": 14.6}, "nearest_atom_to_that_site_now_A": 2.49, "Cu_to_that_A": 3.73, "over_the_lowest_form_eV": {"r²SCAN": 0.12}}, {"form": "E", "Cu": {"height_A": 0.04, "neighbours_A": {"Ir": [2.69, 2.7, 2.7, 2.73, 2.73, 2.75, 2.75, 2.76, 2.77, 2.79, 2.83]}, "next_atom_beyond_those_A": 3.81, "Voronoi_volume_A3": 15.8, "from_the_nearest_Ir_site_A": 0.05, "Bader_charge_e": 0.37}, "emptiest_Ir_site_before_it_was_emptied": {"height_A": 1.29, "neighbours_A": {"Ir": [2.58, 2.67, 2.67, 2.67, 2.67, 2.68, 2.72, 2.72, 2.76, 2.76, 2.8]}, "next_atom_beyond_those_A": 3.75, "Voronoi_volume_A3": 14.6}, "nearest_atom_to_that_site_now_A": 2.51, "Cu_to_that_A": 2.72, "over_the_lowest_form_eV": {"r²SCAN": 0.24}}, {"form": "F", "Cu": {"height_A": 0.07, "neighbours_A": {"Ir": [2.68, 2.69, 2.71, 2.76, 2.76, 2.76, 2.76, 2.77, 2.78, 2.8, 2.85]}, "next_atom_beyond_those_A": 3.75, "Voronoi_volume_A3": 16.1, "from_the_nearest_Ir_site_A": 0.09, "Bader_charge_e": 0.38}, "emptiest_Ir_site_before_it_was_emptied": {"height_A": 2.34, "neighbours_A": {"Ir": [2.67, 2.67, 2.68, 2.72, 2.72, 2.74, 2.74, 2.74, 2.74, 2.74, 2.75, 2.75]}, "next_atom_beyond_those_A": 3.82, "Voronoi_volume_A3": 14.3}, "nearest_atom_to_that_site_now_A": 2.59, "Cu_to_that_A": 2.66, "over_the_lowest_form_eV": {"r²SCAN": 0.5}}, {"form": "G", "Cu": {"height_A": 2.28, "neighbours_A": {"Ir": [2.65, 2.65, 2.66, 2.67, 2.71, 2.72, 2.74, 2.76, 2.77, 2.78, 2.82]}, "next_atom_beyond_those_A": 3.72, "Voronoi_volume_A3": 15.6, "from_the_nearest_Ir_site_A": 0.08, "Bader_charge_e": 0.38}, "emptiest_Ir_site_before_it_was_emptied": {"height_A": 0.0, "neighbours_A": {"Ir": [2.72, 2.72, 2.74, 2.74, 2.74, 2.74, 2.76, 2.76, 2.76, 2.76, 2.8, 2.8]}, "next_atom_beyond_those_A": 3.9, "Voronoi_volume_A3": 15.0}, "nearest_atom_to_that_site_now_A": 2.66, "Cu_to_that_A": 2.66, "over_the_lowest_form_eV": {"r²SCAN": 0.58}}], "lowest_form_over_the_lowest_state_of_Cu_here_eV": {"r²SCAN": 1.41, "PBEsol": 1.63, "RPBE": 1.29}, "main_hops": [{"hop": 1, "between_forms": ["B", "B"], "atoms_that_move_A": [["Cu", 2.57]], "Cu_at_the_top": {"height_A": 1.06, "neighbours_A": {"Ir": [2.45, 2.48, 2.52, 2.55, 2.78, 2.8, 2.95]}, "next_atom_beyond_those_A": 3.09, "Voronoi_volume_A3": 17.2, "Bader_charge_e": 0.39}, "top_over_its_two_ends_eV": {"r²SCAN": [0.28, 0.28]}, "top_over_the_lowest_form_eV": {"r²SCAN": 0.29}}, {"hop": 2, "between_forms": ["F", "G"], "atoms_that_move_A": [["Cu", 2.57]], "Cu_at_the_top": {"height_A": 1.16, "neighbours_A": {"Ir": [2.43, 2.43, 2.45, 2.46]}, "next_atom_beyond_those_A": 2.88, "Voronoi_volume_A3": 18.2, "Bader_charge_e": 0.38}, "top_over_its_two_ends_eV": {"r²SCAN": [0.73, 0.65]}, "top_over_the_lowest_form_eV": {"r²SCAN": 1.23}}, {"hop": 3, "between_forms": ["A", "D"], "atoms_that_move_A": [["Ir", 2.66]], "Ir_at_the_top": {"height_A": 1.02, "neighbours_A": {"Ir": [2.47, 2.51, 2.55, 2.6, 2.67, 2.98, 2.99], "Cu": [2.72]}, "next_atom_beyond_those_A": 3.31, "Voronoi_volume_A3": 17.2, "Bader_charge_e": 0.02}, "top_over_its_two_ends_eV": {"r²SCAN": [1.29, 1.17]}, "top_over_the_lowest_form_eV": {"r²SCAN": 1.29}}, {"hop": 4, "between_forms": ["D", "B"], "atoms_that_move_A": [["Ir", 2.39]], "Ir_at_the_top": {"height_A": 0.03, "neighbours_A": {"Ir": [2.5, 2.56, 2.57, 2.87, 2.88, 2.9], "Cu": [2.95]}, "next_atom_beyond_those_A": 3.31, "Voronoi_volume_A3": 18.5, "Bader_charge_e": 0.09}, "top_over_its_two_ends_eV": {"r²SCAN": [1.19, 1.29]}, "top_over_the_lowest_form_eV": {"r²SCAN": 1.31}}, {"hop": 5, "between_forms": ["E", "F"], "atoms_that_move_A": [["Ir", 2.66]], "Ir_at_the_top": {"height_A": 1.66, "neighbours_A": {"Cu": [2.43], "Ir": [2.49, 2.53, 2.61, 2.74, 2.83, 3.05]}, "next_atom_beyond_those_A": 3.13, "Voronoi_volume_A3": 17.6, "Bader_charge_e": -0.02}, "top_over_its_two_ends_eV": {"r²SCAN": [2.15, 1.89]}, "top_over_the_lowest_form_eV": {"r²SCAN": 2.39}}], "lowest_route_along_[1-10]": {"hops_in_a_repeat": 5, "repeat_A": {"[1-10]": 2.72, "[33-2]": 0.0}, "highest_hop": 4, "migration_barrier_eV": {"r²SCAN": 1.31, "PBEsol": 1.36, "RPBE": 1.23}}, "lowest_route_along_[33-2]": {"hops_in_a_repeat": 8, "repeat_A": {"[1-10]": 1.36, "[33-2]": 4.51}, "highest_hop": 5, "migration_barrier_eV": {"r²SCAN": 2.39, "PBEsol": 2.44, "RPBE": 2.25}}}, {"defect": "Cu as an interstitial, or on a site beside an interstitial Ir atom", "not_calculated": "The learned potential put this defect's forms, and any routes that it found, over 1 eV above another's."}], "result": {"in the perfect crystal": {"carried_in_r²SCAN_by": "Cu in place of Ir, with one Ir vacancy", "activation_energy_eV": {"r²SCAN": 4.02, "PBEsol": 4.36, "RPBE": 3.81}}, "along [1-10]": {"carried_in_r²SCAN_by": "Cu in place of Ir, with one Ir vacancy", "activation_energy_eV": {"r²SCAN": 2.72, "PBEsol": 2.98, "RPBE": 2.51}}, "along [33-2]": {"carried_in_r²SCAN_by": "Cu in place of Ir, with one Ir vacancy", "activation_energy_eV": {"r²SCAN": 3.8, "PBEsol": 4.06, "RPBE": 3.54}}, "segregation_energy_eV_negative_if_bound": {"r²SCAN": -0.22, "PBEsol": -0.23, "RPBE": -0.21}, "easiest_top_over_the_lowest_state_in_the_perfect_crystal_eV": {"r²SCAN": 2.49, "PBEsol": 2.75, "RPBE": 2.31}, "easiest_direction_less_the_perfect_crystal_eV": {"r²SCAN": -1.3, "PBEsol": -1.38, "RPBE": -1.3}, "agreement": "The methods agree on the sign. In r²SCAN, PBEsol and RPBE the activation energy is lower along the boundary. They span 0.08 eV, or 6% of the largest.", "with_the_segregation_energy_counted": {"about": "That difference plus the segregation energy is the change in the activation energy of the flux of Cu, while it's dilute and in equilibrium with the perfect crystal. A strongly bound one soon fills its sites, and then gains less.", "easiest_direction_less_the_perfect_crystal_eV": {"r²SCAN": -1.53, "PBEsol": -1.61, "RPBE": -1.5}, "agreement": "The methods agree on the sign. In r²SCAN, PBEsol and RPBE that flux has a lower activation energy along the boundary. They span 0.11 eV, or 7% of the largest."}, "log10_rates": {"about": "The common logarithm of (kT/h) exp(−E/kT), per second, with that activation energy as E. The prefactor is assumed, and entropies and correlation are left out, so it may be off by a few powers of ten.", "at_100_C": {"easiest direction": {"r²SCAN": -23.8, "PBEsol": -27.4, "RPBE": -21.0, "spread": 6.4}, "perfect crystal": {"r²SCAN": -41.4, "PBEsol": -46.0, "RPBE": -38.6, "spread": 7.4}}, "at_400_C": {"easiest direction": {"r²SCAN": -7.2, "PBEsol": -9.2, "RPBE": -5.6, "spread": 3.6}, "perfect crystal": {"r²SCAN": -17.0, "PBEsol": -19.5, "RPBE": -15.4, "spread": 4.1}}}}, "structures": {"of": "Cu in place of Ir, with one Ir vacancy, at the boundary, relaxed in r²SCAN", "cell_A": [[9.5158, -4.5086, 0.0], [0.0, 9.0173, 0.0], [0.0, 0.0, 25.7641]], "boundary_at_z_A": 12.88, "symbols": "Ir Ir Ir Ir Ir Ir Ir Ir Ir Ir Ir Ir Ir Ir Ir Ir Ir Ir Ir Ir Ir Ir Ir Ir Ir Ir Ir Ir Ir Ir Ir Ir Ir Ir Ir Ir Ir Ir Ir Ir Ir Ir Ir Ir Ir Ir Ir Ir Ir Ir Ir Ir Ir Ir Ir Ir Ir Ir Ir Ir Ir Ir Ir Ir Ir Ir Ir Ir Ir Ir Ir Ir Ir Ir Ir Ir Ir Ir Ir Ir Ir Ir Ir Ir Ir Ir Ir Ir Ir Ir Ir Ir Ir Ir Ir Ir Ir Ir Ir Ir Ir Ir Ir Ir Ir Ir Ir Ir Ir Ir Ir Ir Ir Ir Ir Ir Ir Ir Ir Ir Ir Ir Ir Ir Ir Ir Ir Ir Ir Ir Ir Ir Ir Ir Ir Ir Ir Ir Ir Ir Ir Ir Ir Ir Ir Ir Ir Ir Ir Ir Ir Ir Cu", "lowest_form_A": [[0.68, 2.23, 0.0], [2.04, 0.2, 1.29], [2.04, 0.2, 24.47], [2.04, 6.74, 0.0], [3.4, 4.71, 1.29], [3.4, 4.71, 24.47], [3.4, 2.23, 0.0], [4.76, 0.2, 1.29], [4.76, 0.2, 24.47], [4.76, 6.74, 0.0], [6.12, 4.71, 1.29], [6.12, 4.71, 24.47], [6.12, 2.23, 0.0], [7.48, 0.2, 1.29], [7.48, 0.2, 24.47], [7.48, 6.74, 0.0], [8.84, 4.71, 1.29], [8.84, 4.71, 24.47], [8.84, 2.23, 0.0], [10.2, 0.2, 1.29], [10.2, 0.2, 24.47], [2.04, 2.67, 2.35], [0.68, 0.62, 3.56], [3.4, 3.07, 4.7], [2.04, 1.02, 5.88], [2.04, 3.48, 7.04], [0.69, 1.44, 8.2], [3.39, 3.89, 9.35], [2.04, 1.86, 10.58], [3.39, 2.3, 12.9], [2.04, 1.88, 15.19], [3.38, 3.89, 16.4], [0.69, 1.44, 17.57], [2.04, 3.48, 18.73], [2.04, 1.02, 19.89], [3.4, 3.07, 21.06], [0.68, 0.62, 22.2], [2.04, 2.67, 23.42], [3.4, 7.18, 2.35], [2.04, 5.13, 3.56], [4.76, 7.58, 4.7], [3.4, 5.53, 5.88], [3.4, 7.98, 7.03], [2.04, 5.95, 8.22], [4.76, 8.39, 9.34], [3.39, 6.34, 10.56], [3.41, 8.81, 11.6], [4.74, 6.75, 12.89], [3.41, 8.81, 14.17], [3.38, 6.32, 15.2], [4.76, 8.39, 16.43], [2.04, 5.95, 17.53], [3.4, 7.98, 18.74], [3.4, 5.53, 19.89], [4.76, 7.58, 21.06], [2.04, 5.12, 22.2], [3.4, 7.18, 23.42], [4.76, 2.67, 2.35], [3.4, 0.62, 3.56], [6.11, 3.07, 4.72], [4.76, 1.02, 5.87], [4.76, 3.48, 7.04], [3.4, 1.44, 8.2], [6.12, 3.89, 9.34], [4.74, 1.85, 10.56], [4.74, 4.29, 11.61], [6.12, 2.27, 12.88], [4.74, 4.3, 14.17], [4.73, 1.86, 15.21], [6.11, 3.89, 16.43], [3.39, 1.44, 17.57], [4.76, 3.48, 18.73], [4.76, 1.02, 19.9], [6.11, 3.07, 21.05], [3.4, 0.62, 22.2], [4.76, 2.67, 23.42], [6.12, 7.18, 2.35], [4.76, 5.13, 3.56], [7.48, 7.58, 4.72], [6.12, 5.53, 5.88], [6.12, 7.99, 7.03], [4.76, 5.94, 8.2], [7.48, 8.4, 9.34], [6.12, 6.34, 10.55], [6.12, 8.81, 11.6], [7.48, 6.78, 12.88], [6.12, 8.81, 14.18], [6.12, 6.34, 15.22], [7.49, 8.4, 16.43], [4.76, 5.94, 17.56], [6.12, 7.99, 18.74], [6.12, 5.53, 19.89], [7.49, 7.58, 21.05], [4.76, 5.13, 22.2], [6.12, 7.18, 23.42], [7.48, 2.67, 2.35], [6.12, 0.62, 3.56], [8.84, 3.07, 4.7], [7.48, 1.02, 5.88], [7.48, 3.48, 7.03], [6.11, 1.42, 8.21], [8.84, 3.88, 9.34], [7.48, 1.83, 10.55], [7.48, 4.3, 11.6], [8.86, 2.24, 12.89], [7.48, 4.3, 14.18], [7.48, 1.83, 15.22], [8.85, 3.88, 16.43], [6.11, 1.42, 17.56], [7.48, 3.48, 18.74], [7.48, 1.02, 19.89], [8.84, 3.07, 21.06], [6.12, 0.62, 22.2], [7.48, 2.67, 23.41], [8.84, 7.18, 2.35], [7.48, 5.13, 3.56], [10.2, 7.58, 4.7], [8.84, 5.53, 5.87], [8.84, 7.99, 7.04], [7.49, 5.93, 8.2], [10.21, 8.4, 9.35], [8.85, 6.36, 10.56], [8.86, 8.8, 11.61], [10.22, 6.81, 12.9], [8.87, 8.8, 14.17], [8.86, 6.36, 15.21], [10.22, 8.4, 16.4], [7.49, 5.93, 17.56], [8.84, 7.99, 18.73], [8.84, 5.53, 19.89], [10.2, 7.58, 21.06], [7.48, 5.13, 22.2], [8.84, 7.18, 23.42], [10.2, 2.67, 2.35], [8.83, 0.62, 3.56], [11.56, 3.07, 4.7], [10.2, 1.02, 5.88], [10.19, 3.48, 7.03], [8.84, 1.43, 8.2], [11.56, 3.9, 9.35], [10.2, 1.83, 10.56], [10.19, 4.3, 11.6], [11.56, 2.32, 12.89], [10.19, 4.31, 14.17], [10.22, 1.81, 15.2], [11.56, 3.9, 16.42], [8.84, 1.43, 17.56], [10.2, 3.48, 18.74], [10.2, 1.02, 19.89], [11.56, 3.07, 21.06], [8.84, 0.62, 22.2], [10.2, 2.67, 23.42], [2.04, 4.34, 11.79]], "top_of_the_easiest_route_A": [[0.68, 2.23, 0.0], [2.04, 0.2, 1.29], [2.04, 0.2, 24.47], [2.04, 6.74, 0.0], [3.4, 4.71, 1.29], [3.4, 4.71, 24.47], [3.4, 2.23, 0.0], [4.76, 0.2, 1.29], [4.76, 0.2, 24.47], [4.76, 6.74, 0.0], [6.12, 4.71, 1.29], [6.12, 4.71, 24.47], [6.12, 2.23, 0.0], [7.48, 0.2, 1.29], [7.48, 0.2, 24.47], [7.48, 6.74, 0.0], [8.84, 4.71, 1.29], [8.84, 4.71, 24.47], [8.84, 2.23, 0.0], [10.2, 0.2, 1.29], [10.2, 0.2, 24.47], [2.04, 2.67, 2.35], [0.68, 0.62, 3.56], [3.4, 3.07, 4.7], [2.04, 1.02, 5.87], [2.04, 3.48, 7.04], [0.69, 1.42, 8.21], [3.41, 3.89, 9.33], [2.05, 1.86, 10.54], [3.4, 2.22, 12.89], [2.19, 4.31, 14.11], [2.05, 1.87, 15.2], [3.43, 3.89, 16.4], [0.69, 1.42, 17.55], [2.04, 3.48, 18.72], [2.04, 1.02, 19.89], [3.4, 3.07, 21.06], [0.68, 0.62, 22.2], [2.04, 2.67, 23.42], [3.4, 7.18, 2.35], [2.04, 5.13, 3.56], [4.76, 7.58, 4.7], [3.4, 5.53, 5.88], [3.39, 7.98, 7.02], [2.04, 5.94, 8.23], [4.75, 8.4, 9.34], [3.41, 6.33, 10.55], [3.39, 8.83, 11.6], [4.76, 6.86, 12.88], [3.41, 8.83, 14.17], [3.41, 6.35, 15.21], [4.76, 8.4, 16.43], [2.04, 5.94, 17.55], [3.4, 7.99, 18.74], [3.4, 5.53, 19.89], [4.76, 7.58, 21.06], [2.04, 5.13, 22.2], [3.4, 7.18, 23.42], [4.76, 2.67, 2.35], [3.4, 0.62, 3.56], [6.11, 3.07, 4.71], [4.76, 1.02, 5.87], [4.75, 3.48, 7.03], [3.4, 1.44, 8.19], [6.09, 3.88, 9.34], [4.74, 1.88, 10.55], [4.8, 4.37, 12.85], [6.15, 2.19, 12.88], [4.76, 1.86, 15.23], [6.1, 3.89, 16.42], [3.4, 1.44, 17.57], [4.76, 3.48, 18.73], [4.76, 1.03, 19.89], [6.12, 3.07, 21.07], [3.4, 0.62, 22.2], [4.76, 2.67, 23.42], [6.12, 7.18, 2.35], [4.76, 5.13, 3.56], [7.48, 7.58, 4.72], [6.12, 5.53, 5.88], [6.12, 7.99, 7.02], [4.76, 5.95, 8.23], [7.46, 8.39, 9.34], [6.11, 6.34, 10.55], [6.11, 8.83, 11.59], [7.48, 6.77, 12.88], [6.13, 8.82, 14.17], [6.11, 6.35, 15.22], [7.48, 8.4, 16.42], [4.76, 5.95, 17.54], [6.12, 7.99, 18.74], [6.12, 5.53, 19.88], [7.49, 7.58, 21.06], [4.76, 5.13, 22.2], [6.12, 7.18, 23.42], [7.48, 2.67, 2.35], [6.12, 0.62, 3.56], [8.82, 3.07, 4.72], [7.47, 1.02, 5.87], [7.47, 3.48, 7.03], [6.1, 1.43, 8.2], [8.82, 3.89, 9.35], [7.46, 1.86, 10.53], [7.38, 4.31, 11.6], [8.85, 2.25, 12.87], [7.36, 4.31, 14.15], [7.47, 1.86, 15.22], [8.82, 3.89, 16.41], [6.12, 1.44, 17.58], [7.48, 3.48, 18.73], [7.48, 1.02, 19.89], [8.83, 3.07, 21.04], [6.12, 0.62, 22.2], [7.48, 2.67, 23.42], [8.84, 7.18, 2.35], [7.48, 5.13, 3.56], [10.2, 7.58, 4.72], [8.84, 5.53, 5.88], [8.84, 7.99, 7.03], [7.48, 5.93, 8.21], [10.2, 8.4, 9.34], [8.85, 6.36, 10.56], [8.84, 8.81, 11.59], [10.2, 6.8, 12.88], [8.86, 8.81, 14.16], [8.84, 6.34, 15.21], [10.22, 8.4, 16.41], [7.49, 5.94, 17.56], [8.85, 7.99, 18.73], [8.84, 5.53, 19.88], [10.21, 7.58, 21.04], [7.48, 5.13, 22.2], [8.84, 7.18, 23.42], [10.2, 2.67, 2.35], [8.83, 0.62, 3.56], [11.55, 3.07, 4.71], [10.2, 1.02, 5.88], [10.19, 3.48, 7.02], [8.82, 1.42, 8.21], [11.56, 3.88, 9.35], [10.19, 1.83, 10.55], [10.18, 4.31, 11.6], [11.57, 2.27, 12.89], [10.18, 4.3, 14.16], [10.21, 1.83, 15.2], [11.56, 3.88, 16.42], [8.83, 1.42, 17.55], [10.2, 3.48, 18.73], [10.2, 1.02, 19.88], [11.56, 3.07, 21.06], [8.84, 0.62, 22.2], [10.2, 2.67, 23.41], [2.14, 4.3, 11.59]]}, "run_times": ["search for forms and paths on the learned potential PET-MAD, 11 runs (107 to 154 atoms): 2 to 801 s each on 8 vCPUs (Intel Xeon).", "search for forms and paths on the learned potential PET-MAD, 2 runs (153 to 155 atoms): 1,253 to 2,916 s each on 16 vCPUs (AMD EPYC).", "force constants on the learned potential PET-MAD, from which DFT's optimiser starts, 10 runs (153 to 154 atoms): 48 to 337 s each on 8 vCPUs (AMD EPYC, Intel Xeon).", "r²SCAN relaxations of forms, paths and saddles in the DFT code, 11 runs (153 to 154 atoms): 14 to 94 s each on one H100.", "r²SCAN single point, with a search for lower electronic states, in the DFT code, 14 runs (153 to 154 atoms): 77 to 90 s each on one H100.", "PBEsol stresses of the perfect crystal, for its lattice, in the DFT code (1 atoms): 5 s on 16 vCPUs (AMD EPYC).", "PBEsol single point, with a search for lower electronic states, in the DFT code, 6 runs (153 to 154 atoms): 28 to 41 s each on one H100.", "RPBE stresses of the perfect crystal, for its lattice, in the DFT code (1 atoms): 5 s on 16 vCPUs (AMD EPYC).", "RPBE single point, with a search for lower electronic states, in the DFT code, 6 runs (153 to 154 atoms): 28 to 38 s each on one H100.", "r²SCAN single point, with a search for lower electronic states, in the DFT code, 2 runs (108 to 154 atoms): 49 to 67 s each on one H200.", "PBEsol single point, with a search for lower electronic states, in the DFT code (154 atoms): 477 s on 16 vCPUs (AMD EPYC).", "RPBE single point, with a search for lower electronic states, in the DFT code (154 atoms): 971 s on 16 vCPUs (AMD EPYC 9755).", "r²SCAN relaxations of forms, paths and saddles in the DFT code, 5 runs (107 to 108 atoms): 470 to 850 s each on 8 vCPUs (AMD EPYC 9755).", "r²SCAN single point, with a search for lower electronic states, in the DFT code, 5 runs (107 to 108 atoms): 399 to 514 s each on 16 vCPUs (AMD EPYC).", "PBEsol single point, with a search for lower electronic states, in the DFT code, 4 runs (107 to 108 atoms): 206 to 289 s each on 8 vCPUs (AMD EPYC, AMD EPYC 9755).", "RPBE single point, with a search for lower electronic states, in the DFT code, 4 runs (107 to 108 atoms): 249 to 327 s each on 8 vCPUs (AMD EPYC)."]}